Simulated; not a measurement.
{"series": "Adsorption of TiCl4 on layered materials, beyond DFT", "what_changes": "the material", "about": "These values are gathered from the members' own records, and the series may have further members that aren't given here. A pair of members is compared in the methods that have both. The methods disagree on it if two put it in opposite orders, each by more than any stated margin, and it's otherwise too close to tell if one is within that margin. Signs are counted likewise. A percentage is null where the mean size is within the margin. Agreement between methods doesn't show that they're right.", "quantities": [{"quantity": "adsorption energy, in eV", "methods_and_checks": ["Plane-wave PAW DFT, with one adsorbate in a periodic slab's cell. A learned potential proposed the poses, r²SCAN+rVV10 relaxed the best, and the other functionals took its lowest structure, which they relaxed again on metals and left as it was elsewhere, so another form may be lower in them. Each value is for the lowest structure found in which the adsorbate stays whole, counted from the clean slab and the free adsorbate, and is negative for binding. A member that reacted in every start, or in effect in its lowest structure, is missing. Reactions weren't searched for and no barrier was calculated, so a member with no remark on a lower product may be only metastable too. Members can also differ in their cell, as each one's coverage shows, and unlike surfaces in their slab's thickness and in how fully they're ended. The methods beyond DFT are single points on r²SCAN+rVV10's structures. The RPA takes the whole slab and PBEsol's orbitals, and rSE adds renormalised single excitations. A CCSD(T)-corrected value is RPA+rSE's on the slab, or failing that r²SCAN+rVV10's, plus CCSD(T)'s difference from it on a capped cluster."], "members": [{"member": "a free sheet of graphene", "note": "0.8 per nm²; no bond to the surface; in r²SCAN+rVV10 its class is unchecked against measurements; in RPA its class is unchecked against measurements", "RPA": -0.42, "r²SCAN+rVV10": -0.4, "rev-vdW-DF2": -0.39, "RPBE-D3": -0.41}, {"member": "graphite(0001)", "note": "0.8 per nm²; no bond to the surface; in r²SCAN+rVV10 its class is unchecked against measurements; in RPA its class is unchecked against measurements", "RPA": -0.46, "r²SCAN+rVV10": -0.46, "rev-vdW-DF2": -0.43, "RPBE-D3": -0.46}, {"member": "a free monolayer of h-BN", "note": "0.7 per nm²; no bond to the surface; in r²SCAN+rVV10 its class is unchecked against measurements; in CCSD(T) its class is unchecked against measurements", "CCSD(T)-corrected": -0.38, "RPA+rSE": -0.4, "RPA": -0.33, "r²SCAN+rVV10": -0.39, "rev-vdW-DF2": -0.36, "RPBE-D3": -0.38, "HSE06-D3": -0.49, "ωB97M-V": -0.45}, {"member": "a free monolayer of MoS₂", "note": "0.7 per nm²; no bond to the surface; in r²SCAN+rVV10 its class is unchecked against measurements; in RPA+rSE its class is unchecked against measurements", "RPA+rSE": -0.45, "RPA": -0.39, "r²SCAN+rVV10": -0.41, "rev-vdW-DF2": -0.4, "RPBE-D3": -0.48, "HSE06-D3": -0.71, "ωB97M-V": -0.51}, {"member": "a free monolayer of WS₂", "note": "0.7 per nm²; no bond to the surface; in r²SCAN+rVV10 its class is unchecked against measurements; in RPA+rSE its class is unchecked against measurements", "RPA+rSE": -0.45, "RPA": -0.39, "r²SCAN+rVV10": -0.41, "rev-vdW-DF2": -0.4, "RPBE-D3": -0.5, "HSE06-D3": -0.74, "ωB97M-V": -0.51}, {"member": "a free monolayer of WSe₂", "note": "0.7 per nm²; no bond to the surface; in r²SCAN+rVV10 its class is unchecked against measurements; in RPA+rSE its class is unchecked against measurements", "RPA+rSE": -0.47, "RPA": -0.39, "r²SCAN+rVV10": -0.42, "rev-vdW-DF2": -0.39, "RPBE-D3": -0.52, "HSE06-D3": -0.77, "ωB97M-V": -0.51}], "agreement": {"margin": 0.05, "all methods": {"on_each_member's_sign": {"agree": 6, "disagree": 0}, "on_each_pair's_order": {"agree": 1, "disagree": 1, "too_close_to_tell": 13}}, "r²SCAN+rVV10 against RPA": {"on_each_member's_sign": {"agree": 6, "disagree": 0}, "on_each_pair's_order": {"agree": 1, "disagree": 0, "too_close_to_tell": 14}, "mean_difference": -0.0183, "mean_absolute_difference_as_percent_of_the_mean_size": 6.3, "mean_absolute_difference_in_changes_between_members_as_percent_of_their_mean_size": null}, "rev-vdW-DF2 against RPA": {"on_each_member's_sign": {"agree": 6, "disagree": 0}, "on_each_pair's_order": {"agree": 1, "disagree": 0, "too_close_to_tell": 14}, "mean_difference": 0.00167, "mean_absolute_difference_as_percent_of_the_mean_size": 4.6, "mean_absolute_difference_in_changes_between_members_as_percent_of_their_mean_size": null}, "RPBE-D3 against RPA": {"on_each_member's_sign": {"agree": 6, "disagree": 0}, "on_each_pair's_order": {"agree": 4, "disagree": 1, "too_close_to_tell": 10}, "mean_difference": -0.0617, "mean_absolute_difference_as_percent_of_the_mean_size": 16.4, "mean_absolute_difference_in_changes_between_members_as_percent_of_their_mean_size": null}, "RPA+rSE against RPA": {"on_each_member's_sign": {"agree": 4, "disagree": 0}, "on_each_pair's_order": {"agree": 1, "disagree": 0, "too_close_to_tell": 5}, "mean_difference": -0.0675, "mean_absolute_difference_as_percent_of_the_mean_size": 18.0, "mean_absolute_difference_in_changes_between_members_as_percent_of_their_mean_size": null}, "HSE06-D3 against RPA": {"on_each_member's_sign": {"agree": 4, "disagree": 0}, "on_each_pair's_order": {"agree": 3, "disagree": 0, "too_close_to_tell": 3}, "mean_difference": -0.302, "mean_absolute_difference_as_percent_of_the_mean_size": 80.7, "mean_absolute_difference_in_changes_between_members_as_percent_of_their_mean_size": null}, "ωB97M-V against RPA": {"on_each_member's_sign": {"agree": 4, "disagree": 0}, "on_each_pair's_order": {"agree": 3, "disagree": 0, "too_close_to_tell": 3}, "mean_difference": -0.12, "mean_absolute_difference_as_percent_of_the_mean_size": 32.0, "mean_absolute_difference_in_changes_between_members_as_percent_of_their_mean_size": null}}}]}